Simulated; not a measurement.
{"property": "segregation of a dopant, solute or vacancy to a planar fault", "host": "SiC", "host_structure": "4H", "fault": "single Shockley stacking fault (3,1) on (0 0 0 1)", "guest": "Al on a site of Si, at a charge of −1", "series": ["Guests on sites of Si at the single Shockley stacking fault (3,1) on (0 0 0 1) in 4H-SiC"], "definition": "A segregation energy is that of the cell with the guest at a site, less that with it at the reference, 14.2 Å from the fault's middle. A negative one means that the fault binds the guest. The fault's numbers are Zhdanov's, counted towards the Si face. The cell has a uniform background of opposite charge, and no free carriers. The record is for this charge alone, which needn't be the stable one. The fault is polar: in r²SCAN an electron's potential energy steps by −0.009 eV across it, as the height rises towards the cation face. So a negative guest lies 0.009 eV higher anywhere below the fault, until free carriers screen the step. Its energies are shifted to count from the crystal on the other side, with the repeated cell's own field taken out. Every method takes r²SCAN's step, so they agree more than they otherwise would. The perfect crystal has two unlike sites, and the reference is the lower, which is hexagonal. Far from the fault the cubic one lies 0.007 eV higher in r²SCAN, and that much of such a site's energy isn't the fault's doing.", "method": "r²SCAN in VASP 6.6.1, with plane waves and PAW, in a fixed periodic cell of 288 sites, in which the faults lie 30 Å apart and the guest 10.7 Å from its images. The learned potential PET-MAD, which knows no charge, relaxed 24 starts, with the guest or its neighbours pushed off each site. r²SCAN relaxed every atom, from each ideal site, shaken and without symmetry. It took the PAW files C, Si and Al, and our own optimiser moved the atoms. Any Bader charges are critic2's, on VASP's grid, and any moments are within the PAW spheres. The plane waves had a cutoff of 500 eV, with Gaussian smearing of 0.01 eV, and energies are taken to zero width. The k-mesh was 2×2×1, shifted off Γ. Each final structure was run with and without spin, unless it had closed shells and a gap of over 0.4 eV, and the lower state kept. HSE06 and PBEsol repeated the main sites as single points on r²SCAN's structures, at 500 and 500 eV. The structures were scaled by 1.001 for PBEsol, which brings the pure host to that functional's own volume. HSE06 began from r²SCAN's spin, at the one k-point (¼, ¼, ¼) and with a coarser grid for the orbitals, and its energies add r²SCAN's change from those to its own mesh and grid. There is no spin–orbit coupling, and no vibration or temperature. Neighbours are listed out to 2.30 Å, or to 1.22 times the nearest one's distance if that is more. The clean fault's and the perfect crystal's values are from smaller cells, with their own meshes and cutoffs. VASP's warning BRMIX is harmless where it comes from starting a charged cell with neutral atoms' densities.", "known_errors": "No segregation energy has been checked against a measurement. Wider or longer cells moved ten guests' energies by 0.003 eV (3%) on average, and at most by 0.019. A search with about three times the starts, and harder shakes, changed one of 32 cases drawn at random by over 0.01 eV: an interstitial H, by 0.08. None of those guests had a lone pair. Any checks and tests that are quoted were made in another program, our DFT code, on like cells. On 33 cases in semiconductors, the two programs' segregation energies differed on average by 0.005 eV (2%) in r²SCAN and 0.004 (2%) in HSE06, and at most by 0.04 of 1.5 eV.", "segregation_energy_on_the_site_nearest_the_fault's_middle_eV": {"r2SCAN": 0.012, "HSE06": 0.012, "PBEsol": 0.014}, "agreement": "The methods agree on the sign. They span 0.002, or 16% of their mean size.", "lowest_site_near_the_fault": {"height_ang": 1.57, "segregation_energy_eV": {"r2SCAN": -0.064, "HSE06": -0.067, "PBEsol": -0.062}}, "sites": [{"height_ang": -0.95, "segregation_energy_eV": {"r2SCAN": 0.012, "HSE06": 0.012, "PBEsol": 0.014}, "r2SCAN": {"without_the_guest": {"stacking": "cubic", "neighbours_ang": "3 C at 1.883, 1 C at 1.888"}, "neighbours_ang": "3 C at 1.969, 1 C at 1.980", "move_off_the_site_ang": 0.0, "bader_charge_e": 2.3, "gap_on_a_mesh_that_misses_the_band_edges_eV": 2.64}}, {"height_ang": 1.57, "segregation_energy_eV": {"r2SCAN": -0.064, "HSE06": -0.067, "PBEsol": -0.062}, "r2SCAN": {"without_the_guest": {"stacking": "hexagonal", "neighbours_ang": "3 C at 1.884, 1 C at 1.893"}, "neighbours_ang": "3 C at 1.971, 1 C at 1.982", "move_off_the_site_ang": 0.0, "bader_charge_e": 2.3, "gap_on_a_mesh_that_misses_the_band_edges_eV": 2.62}}, {"height_ang": -3.47, "segregation_energy_eV": {"r2SCAN": 0.022}, "r2SCAN": {"without_the_guest": {"stacking": "cubic", "neighbours_ang": "3 C at 1.882, 1 C at 1.888"}, "neighbours_ang": "3 C at 1.971, 1 C at 1.983", "move_off_the_site_ang": 0.01, "bader_charge_e": 2.3, "gap_on_a_mesh_that_misses_the_band_edges_eV": 2.58}}, {"height_ang": 4.09, "segregation_energy_eV": {"r2SCAN": -0.059}, "r2SCAN": {"without_the_guest": {"stacking": "hexagonal", "neighbours_ang": "3 C at 1.884, 1 C at 1.893"}, "neighbours_ang": "3 C at 1.974, 1 C at 1.985", "move_off_the_site_ang": 0.01, "bader_charge_e": 2.3, "gap_on_a_mesh_that_misses_the_band_edges_eV": 2.51}}, {"height_ang": -13.54, "segregation_energy_eV": {"r2SCAN": 0.016}, "r2SCAN": {"without_the_guest": {"stacking": "cubic", "neighbours_ang": "3 C at 1.882, 1 C at 1.888"}, "neighbours_ang": "3 C at 1.971, 1 C at 1.983", "move_off_the_site_ang": 0.01, "bader_charge_e": 2.3, "gap_on_a_mesh_that_misses_the_band_edges_eV": 2.26}}, {"height_ang": 14.16, "role": "the reference", "stands_at_eV": 0.0, "r2SCAN": {"without_the_guest": {"stacking": "hexagonal", "neighbours_ang": "3 C at 1.885, 1 C at 1.894"}, "neighbours_ang": "3 C at 1.971, 1 C at 1.981", "move_off_the_site_ang": 0.0, "bader_charge_e": 2.3, "gap_on_a_mesh_that_misses_the_band_edges_eV": 2.26}}], "clean_fault_r2SCAN": {"energy_mJ_per_m2": 15.1, "expansion_along_the_normal_ang": 0.001, "volume_for_each_site_ang3": 10.32}, "perfect_crystal_r2SCAN": {"space_group": "P6_3mc (186)", "unstrained_cell_to_which_the_indices_refer": {"a_ang": 3.076, "b_ang": 3.076, "c_ang": 10.071, "alpha": 90.0, "beta": 90.0, "gamma": 120.0}, "bulk_modulus_at_fixed_shape_and_sites_GPa": 228, "unstrained_gap_on_its_own_denser_mesh_eV": 2.61}, "structures_r2SCAN": {"about": "The atoms are those nearest the guest, in Å from it, with z along the fault's normal.", "cell_ang": [[9.228, -5.328, 0.0], [0.0, 10.655, 0.0], [-1.538, -0.888, 30.214]], "at_a_height_of_-0.95_ang": ["Al 0.000 0.000 0.000", "C -1.608 -0.929 -0.654", "C 0.000 1.857 -0.654", "C 1.608 -0.928 -0.654", "C 0.001 0.000 1.980", "Si -1.549 -0.894 -2.500", "Si 0.000 1.789 -2.500", "Si 1.549 -0.894 -2.501", "Si -1.549 -2.656 -0.010", "Si -3.074 -0.014 -0.010", "Si 1.525 2.670 -0.010", "Si 3.075 -0.014 -0.010", "Si 1.550 -2.655 -0.010", "Si -1.525 2.670 -0.010", "Si -1.527 0.882 2.524", "Si 0.001 -1.764 2.524", "Si 1.528 0.882 2.524"], "at_the_reference": ["Al 0.000 0.000 0.000", "C 1.608 0.929 -0.661", "C 0.000 -1.857 -0.660", "C -1.608 0.929 -0.660", "C 0.000 0.000 1.981", "Si 1.551 2.655 -0.013", "Si 3.075 0.016 -0.013", "Si -1.524 -2.670 -0.013", "Si 0.000 -1.763 2.520", "Si 1.524 -2.670 -0.013", "Si -3.075 0.016 -0.013", "Si -1.551 2.655 -0.013", "Si 1.527 0.882 2.520", "Si -1.527 0.882 2.520", "Si 1.548 0.894 -2.507", "Si 0.000 -1.788 -2.507", "Si -1.549 0.894 -2.507"]}, "run_times": ["r²SCAN relaxation of the perfect crystal, in VASP (8 atoms): 614 s on 16 vCPUs (AMD EPYC).", "r²SCAN relaxation of a fault, with single points of it and of the perfect crystal, in VASP, 2 runs (24 to 40 atoms): 473 to 1,213 s each on 32 vCPUs (AMD EPYC).", "a search of a guest's sites and forms on the learned potential PET-MAD (288 atoms): 123 s on 16 vCPUs (Intel Xeon).", "r²SCAN runs of the wide cell without a guest, in VASP, 2 runs (288 atoms): 785 to 6,084 s each on 32 vCPUs (AMD EPYC, Intel Xeon).", "r²SCAN relaxation and single point of a guest at one site, in VASP, 6 runs (288 atoms): 3,075 to 5,309 s each on 32 vCPUs (AMD EPYC, Intel Xeon).", "HSE06 single points on r²SCAN's structures, in VASP, 3 runs (288 atoms): 2,363 to 2,821 s each on 32 vCPUs (AMD EPYC).", "PBEsol search for the perfect crystal's volume, in VASP (8 atoms): 41 s on 16 vCPUs (AMD EPYC).", "PBEsol single points on r²SCAN's structures, in VASP, 3 runs (288 atoms): 408 to 701 s each on 32 vCPUs (AMD EPYC)."]}